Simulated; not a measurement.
{"property": "segregation of a dopant, solute or vacancy to a planar fault", "host": "SiC", "host_structure": "4H", "fault": "double Shockley stacking fault (6,2) on (0 0 0 1)", "guest": "interstitial He, neutral", "series": ["Interstitials at the double Shockley stacking fault (6,2) on (0 0 0 1) in 4H-SiC"], "definition": "A segregation energy is that of the cell with the guest at a site, less that with it at the reference, 12.5 Å from the fault's middle. A negative one means that the fault binds the guest. The fault's numbers are Zhdanov's, counted towards the Si face. The record is for this charge alone, which needn't be the stable one.", "method": "r²SCAN in VASP 6.6.1, with plane waves and PAW, in a fixed periodic cell of 288 sites, in which the faults lie 30 Å apart and the guest 10.7 Å from its images. The learned potential PET-MAD, which knows no charge, relaxed 37 starts, in the empty spheres and bonds near the fault and far from it. r²SCAN relaxed every atom from 9 starts, among them the potential's lowest forms, shaken and without symmetry. It took the PAW files C, Si and He, and our own optimiser moved the atoms. Any Bader charges are critic2's, on VASP's grid, and any moments are within the PAW spheres. The plane waves had a cutoff of 520 eV, with Gaussian smearing of 0.01 eV, and energies are taken to zero width. The k-mesh was 2×2×1, shifted off Γ. Each final structure was run with and without spin, unless it had closed shells and a gap of over 0.4 eV, and the lower state kept. HSE06 and PBEsol repeated the main sites as single points on r²SCAN's structures, at 520 and 520 eV. The structures were scaled by 1.001 for PBEsol, which brings the pure host to that functional's own volume. HSE06 began from r²SCAN's spin, at the one k-point (¼, ¼, ¼) and with a coarser grid for the orbitals, and its energies add r²SCAN's change from those to its own mesh and grid. There is no spin–orbit coupling, and no vibration or temperature. Neighbours are listed out to 2.30 Å, or to 1.22 times the nearest one's distance if that is more. The clean fault's and the perfect crystal's values are from smaller cells, with their own meshes and cutoffs.", "known_errors": "No segregation energy has been checked against a measurement. Wider or longer cells moved ten guests' energies by 0.003 eV (3%) on average, and at most by 0.019. A search with about three times the starts, and harder shakes, changed one of 32 cases drawn at random by over 0.01 eV: an interstitial H, by 0.08. None of those guests had a lone pair. Any checks and tests that are quoted were made in another program, our DFT code, on like cells. On 33 cases in semiconductors, the two programs' segregation energies differed on average by 0.005 eV (2%) in r²SCAN and 0.004 (2%) in HSE06, and at most by 0.04 of 1.5 eV.", "sites": [{"height_ang": -0.31, "segregation_energy_eV": {"r2SCAN": 0.569, "HSE06": 0.559, "PBEsol": 0.53}, "r2SCAN": {"neighbours_ang": "4 Si at 1.943, 6 C at 2.193", "bader_charge_e": -0.1, "gap_on_a_mesh_that_misses_the_band_edges_eV": 2.3}}, {"height_ang": 0.31, "segregation_energy_eV": {"r2SCAN": 1.095}, "r2SCAN": {"neighbours_ang": "4 C at 1.935, 6 Si at 2.209", "bader_charge_e": -0.1, "gap_on_a_mesh_that_misses_the_band_edges_eV": 2.3}}, {"height_ang": 4.71, "segregation_energy_eV": {"r2SCAN": 0.576}, "r2SCAN": {"neighbours_ang": "3 Si at 1.942, 1 Si at 1.947, 6 C at 2.194", "bader_charge_e": -0.1, "gap_on_a_mesh_that_misses_the_band_edges_eV": 2.3}}, {"height_ang": 12.47, "role": "the reference", "stands_at_eV": 0.0, "r2SCAN": {"neighbours_ang": "3 Si at 2.010, 3 C at 2.095, 3 C at 2.311", "bader_charge_e": -0.1, "gap_on_a_mesh_that_misses_the_band_edges_eV": 2.31}}, {"height_ang": 14.79, "segregation_energy_eV": {"r2SCAN": 0.595}, "r2SCAN": {"neighbours_ang": "4 Si at 1.943, 6 C at 2.192", "bader_charge_e": -0.1, "gap_on_a_mesh_that_misses_the_band_edges_eV": 2.31}}], "relaxation_volume_at_the_reference_from_the_cell's_pressure_r2SCAN_ang3": 3.4, "clean_fault_r2SCAN": {"energy_mJ_per_m2": -1.0, "expansion_along_the_normal_ang": -0.014, "volume_for_each_site_ang3": 10.31}, "perfect_crystal_r2SCAN": {"space_group": "P6_3mc (186)", "unstrained_cell_to_which_the_indices_refer": {"a_ang": 3.076, "b_ang": 3.076, "c_ang": 10.071, "alpha": 90.0, "beta": 90.0, "gamma": 120.0}, "bulk_modulus_at_fixed_shape_and_sites_GPa": 228, "unstrained_gap_on_its_own_denser_mesh_eV": 2.61}, "structures_r2SCAN": {"about": "The atoms are those nearest the guest, in Å from it, with z along the fault's normal.", "cell_ang": [[9.228, -5.328, 0.0], [0.0, 10.655, 0.0], [-1.538, 0.888, 30.199]], "at_a_height_of_-0.31_ang": ["He 0.000 0.000 0.000", "Si -0.001 -0.001 1.942", "Si -0.001 1.829 -0.652", "Si 1.584 -0.916 -0.652", "Si -1.585 -0.916 -0.652", "C 0.000 1.789 1.267", "C -1.551 -0.896 1.267", "C 1.549 0.893 -1.271", "C 1.550 -0.896 1.267", "C -1.550 0.894 -1.271", "C -0.001 -1.790 -1.270"], "at_the_reference": ["He 0.000 0.000 0.000", "Si 1.576 0.910 -0.853", "Si -0.001 -1.820 -0.853", "Si -1.577 0.910 -0.853", "C 1.563 0.902 1.064", "C 0.000 -1.805 1.064", "C -1.564 0.903 1.064", "C 1.543 -0.892 -1.472", "C -0.001 1.782 -1.472", "C -1.545 -0.891 -1.472", "Si -1.549 -0.894 1.687", "Si -0.001 1.788 1.688", "Si 1.548 -0.895 1.687"]}, "run_times": ["r²SCAN relaxation of the perfect crystal, in VASP (8 atoms): 614 s on 16 vCPUs (AMD EPYC).", "r²SCAN relaxation of a fault, with single points of it and of the perfect crystal, in VASP (24 atoms): 540 s on 32 vCPUs (AMD EPYC).", "a search of a guest's sites and forms on the learned potential PET-MAD (288 atoms): 431 s on 16 vCPUs (AMD EPYC).", "r²SCAN runs of the wide cell without a guest, in VASP, 2 runs (288 atoms): 1,388 to 5,371 s each on 32 vCPUs (AMD EPYC, Intel Xeon).", "r²SCAN relaxation and single point of a guest at one site, in VASP, 9 runs (289 atoms): 2,966 to 5,505 s each on 32 vCPUs (AMD EPYC, Intel Xeon).", "HSE06 single points on r²SCAN's structures, in VASP, 2 runs (289 atoms): 1,787 to 2,870 s each on 32 vCPUs (AMD EPYC, Intel Xeon).", "PBEsol search for the perfect crystal's volume, in VASP (8 atoms): 41 s on 16 vCPUs (AMD EPYC).", "PBEsol single points on r²SCAN's structures, in VASP, 2 runs (289 atoms): 381 s each on 32 vCPUs (AMD EPYC, Intel Xeon)."]}